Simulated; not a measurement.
{"material": "I4/mmm Bi₂O₂Se(101) on I4/mmm Ba₂PbO₄(001)", "family": "junctions of semiconductors and insulators", "design": {"substrate": "Ba2PbO4", "film": "Bi2O2Se", "fit": 1}, "method": "One abrupt interface between two stoichiometric slabs in vacuum, at 0 K, with the film strained to the substrate. Indices are on the axes of each space group's standard setting. Each crystal was relaxed beforehand in r²SCAN+rVV10 in VASP. The learned potential PET-MAD ranked its faces and endings, and with D3 chose the arrangement, and but for magnetic metals and some other magnets set the film's thinning and inner displacements and each slab's far face, which DFT holds as they are. r²SCAN+rVV10 in our DFT code (PAW, 480 eV, dipole correction) relaxed up to 6 Å on each side of the interface, and the same atoms of each slab alone, for up to three pairs of endings. The values are those of the pair with the highest work of separation less the cost of its two cuts, which is the potential's less what the bare slabs gain in DFT. Band edges are those of the unstrained bulk crystals in HSE06, plus any spin–orbit shift, lined up by the atoms' potentials in each slab's middle, and followed to the interface along any field there. The spin–orbit shifts of Ba₂PbO₄ and Bi₂O₂Se are HSE06's own, on that build. They're how far the whole zone's edges move, against the mean potential, when the coupling is turned on.", "check_against_measurements": {"summary": "The valence offsets were compared with published measurements on 103 pairs, whatever face was measured, and the conduction offsets on 40, many of them derived from measured gaps. They were 0.91 and 0.93 eV off (root mean square). Half of the valence offsets were within 0.38 eV, but 19 missed by over 1 eV, and the worst by 3.9 eV. Sorted afterwards, those with a face that is said to be made neutral by a partly filled plane, or with a warning of a field, did no better than predicting no change, and those with a gap of over 6 eV were about 1.2 eV off. The work and the dipole are unchecked. About a fifth of the library was added after this comparison: most of its magnets, ordered alloys and semimetals, every crystal of over 24 atoms, and those with Pr, Nd or a noble gas.", "properties": {"valence offset": {"bar": "missed, with a mean error in a change of 0.92 eV, against a bar of 0.35 and 1.76 for predicting no change", "least_change_taken_as_resolved": "0.95 eV"}, "conduction offset": {"bar": "missed, with a mean error in a change of 0.70 eV, against a bar of 0.35 and 1.42 for predicting no change", "least_change_taken_as_resolved": "0.95 eV"}}}, "known_limit": "Our DFT code often warns that a k-mesh, which is shifted off Γ, lacks the crystal's symmetry. For 107 bulk crystals with that warning, the HSE06 gaps were within 0.1 eV of VASP's. Its effect on the slabs is untested.", "warnings": ["Nothing tests how far the two crystals would react in time, or whether this interface could be grown. Other faces, endings or oxygen contents can give very different values."], "caution": "Some of these results are doubtful; see the notes after them.", "substrate": {"formula": "Ba2PbO4", "space_group": "I4/mmm", "lattice_lengths_A": [4.31, 4.31, 13.245], "face": "(001)", "cells_in_the_ending": 1, "outer_planes_before_relaxing": "BaO, PbO₂ at 2.2 Å", "on_the_relaxed_bare_face": "each element's outermost atom lies at a depth of 0.0 Å for O, 0.2 Å for Ba and 2.1 Å for Pb", "hse06_gap_eV": 2.42, "r2scan_rvv10_gap_without_spin_orbit_coupling_eV": 1.74, "spin_orbit_coupling_included": true, "bare_ionisation_energy_eV": 4.82, "bare_electron_affinity_eV": 2.39}, "film": {"formula": "Bi2O2Se", "space_group": "I4/mmm", "lattice_lengths_A": [3.884, 3.884, 12.224], "face": "(101)", "cells_in_the_ending": 1, "outer_planes_before_relaxing": "Bi, O at 0.4 Å, Se at 1.3 Å, O at 2.2 Å", "on_the_relaxed_bare_face": "each element's outermost atom lies at a depth of 0.0 Å for Bi, 0.2 Å for O and 1.0 Å for Se", "note": "The lattice lengths are the unstrained crystal's, and the bare levels the strained film's.", "hse06_gap_eV": 0.86, "r2scan_rvv10_gap_without_spin_orbit_coupling_eV": 0.85, "spin_orbit_coupling_included": true, "bare_ionisation_energy_eV": 4.82, "bare_electron_affinity_eV": 3.97}, "fit": "3 cells of Bi₂O₂Se(101) on 4 of Ba₂PbO₄(001), with [13-1] along [010], in 74.3 Å² and 174 atoms; the film is strained by +4.6% and −5.0% in the plane and +0.2% along its normal", "values": {"valence_offset_eV": 1.49, "conduction_offset_eV": -0.07, "work_of_separation_J_per_m2": 0.75, "shortest_distance_across_A": 2.29, "interface_dipole_eV": 1.5, "alignment": "between types I and II, as the two conduction edges are nearly level"}, "standard_errors": {}, "definitions": {"valence_offset_eV": "The film's valence edge less the substrate's.", "conduction_offset_eV": "The film's conduction edge less the substrate's.", "work_of_separation_J_per_m2": "The energy to part the interface into two relaxed slabs, with the film still strained.", "shortest_distance_across_A": "The shortest distance between an atom of the substrate and one of the film.", "interface_dipole_eV": "How far joining raises the film's levels against the substrate's, from where a common vacuum level puts them."}, "search": ["the learned potential PET-MAD, with D3's dispersion, relaxed 32 placings, and has a work of separation of 0.85 J/m² for this one", "Ba₂PbO₄ ends, before relaxing and in one cell of its face, in BaO, PbO₂ at 2.2 Å", "Bi₂O₂Se ends, before relaxing and in one cell of its face, in Bi, O at 0.4 Å, Se at 1.3 Å, O at 2.2 Å"], "other_endings": [], "bonding": "shortest distance across 2.29 Å (Bi–O, the film's atom first); contacts within 1.17 times their covalent radii and 0.7 Å of both atoms' shortest: Bi–O 4.0 per nm² at 2.29–2.34 Å, O–Ba 4.0 per nm² at 2.76–2.84 Å, Se–Ba 1.3 per nm² at 3.81 Å", "structure": {"cell_A": [[8.621, 0.0, 0.0], [0.0, 8.621, 0.0], [0.0, 0.0, 53.76]], "symbols": "O Ba Pb O O Ba O O Ba Pb O O Ba O O Ba Pb O O Ba O O Ba Pb O O Ba O O Ba Pb O O Ba O O Ba Pb O O Ba O O Ba Pb O O Ba O O Ba Pb O O Ba O O Ba Pb O O Ba O O Ba Pb O O Ba O O Ba Pb O O Ba O O Ba Pb O O Ba O Bi O Se O Bi Bi O Se O Bi Bi O Se O Bi Bi O Se O Bi Bi O Se O Bi Bi O Se O Bi Bi O Se O Bi Bi O Se O Bi Bi O Se O Bi Bi O Se O Bi Bi O Se O Bi Bi O Se O Bi Bi O Se O Bi Bi O Se O Bi Bi O Se O Bi Bi O Se O Bi Bi O Se O Bi Bi O Se O Bi", "substrate_atoms": 84, "positions_from_the_learned_potential_A": [[8.61, 0.0, 6.64], [2.15, 2.15, 6.86], [4.31, 4.31, 8.77], [2.15, 4.31, 8.76], [4.3, 2.16, 8.76], [2.15, 2.15, 10.69], [4.31, 4.32, 10.93], [2.16, 2.16, 13.23], [4.31, 4.31, 13.47], [2.16, 2.16, 15.39], [4.31, 2.16, 15.39], [2.16, 4.31, 15.39], [0.0, 0.0, 17.3], [2.16, 2.16, 17.55], [8.62, 0.14, 19.85], [2.16, 2.13, 20.08], [8.59, 0.04, 21.94], [2.17, 0.18, 22.07], [8.4, 2.22, 22.15], [2.13, 2.07, 24.03], [4.23, 3.87, 24.27], [8.61, 4.31, 6.64], [2.15, 6.46, 6.86], [4.31, 0.0, 8.77], [2.15, 8.62, 8.76], [4.3, 6.47, 8.76], [2.15, 6.46, 10.69], [4.31, 0.01, 10.93], [2.16, 6.47, 13.23], [4.31, 8.62, 13.47], [2.16, 6.47, 15.39], [4.31, 6.47, 15.39], [2.16, 8.62, 15.39], [0.0, 4.31, 17.3], [2.16, 6.47, 17.55], [8.47, 4.26, 19.87], [2.23, 6.43, 20.09], [8.62, 4.34, 22.03], [2.14, 4.03, 21.97], [0.22, 6.47, 21.95], [1.83, 6.83, 24.12], [4.37, 0.19, 24.23], [4.3, 0.0, 6.64], [6.46, 2.15, 6.86], [8.62, 4.31, 8.77], [6.46, 4.31, 8.76], [8.61, 2.16, 8.76], [6.46, 2.15, 10.69], [8.62, 4.32, 10.93], [6.47, 2.16, 13.23], [8.62, 4.31, 13.47], [6.47, 2.16, 15.39], [8.62, 2.16, 15.39], [6.47, 4.31, 15.39], [4.31, 0.0, 17.3], [6.47, 2.16, 17.55], [4.26, 8.38, 19.86], [6.5, 2.22, 20.06], [4.3, 8.57, 22.0], [6.43, 8.39, 22.05], [4.5, 2.14, 21.87], [6.4, 2.02, 23.97], [0.18, 4.55, 24.25], [4.3, 4.31, 6.64], [6.46, 6.46, 6.86], [8.62, 0.0, 8.77], [6.46, 8.62, 8.76], [8.61, 6.47, 8.76], [6.46, 6.46, 10.69], [8.62, 0.01, 10.93], [6.47, 6.47, 13.23], [8.62, 8.62, 13.47], [6.47, 6.47, 15.39], [8.62, 6.47, 15.39], [6.47, 8.62, 15.39], [4.31, 4.31, 17.3], [6.47, 6.47, 17.55], [4.4, 4.5, 19.93], [6.44, 6.41, 20.08], [4.29, 4.33, 22.12], [6.46, 4.57, 22.32], [4.02, 6.45, 22.45], [6.61, 6.6, 24.16], [8.6, 8.59, 24.02], [4.29, 3.67, 47.12], [5.06, 6.13, 46.95], [1.6, 6.87, 46.06], [3.87, 4.43, 45.14], [4.42, 6.61, 44.95], [5.02, 3.17, 43.5], [5.65, 5.5, 43.24], [2.19, 6.08, 42.33], [4.52, 3.75, 41.4], [5.16, 5.98, 41.07], [2.9, 8.26, 39.89], [6.4, 4.75, 39.55], [2.98, 5.29, 38.62], [5.32, 2.96, 37.7], [5.95, 5.19, 37.36], [3.69, 7.47, 36.18], [1.44, 6.83, 35.85], [3.77, 4.5, 34.92], [3.23, 7.91, 33.99], [6.74, 4.4, 33.65], [4.48, 6.68, 32.47], [2.23, 6.04, 32.14], [4.57, 3.76, 31.3], [3.97, 7.2, 30.36], [1.81, 6.45, 29.84], [5.25, 6.05, 28.85], [3.16, 5.35, 28.53], [5.23, 3.14, 27.37], [5.07, 6.55, 26.52], [3.55, 4.81, 26.18], [7.16, 6.54, 47.12], [7.93, 0.38, 46.95], [4.47, 1.12, 46.06], [6.74, 7.3, 45.14], [7.29, 0.86, 44.95], [7.89, 6.04, 43.5], [8.52, 8.37, 43.24], [5.06, 0.33, 42.33], [7.4, 6.62, 41.4], [8.03, 0.23, 41.07], [5.77, 2.52, 39.89], [0.65, 7.62, 39.55], [5.85, 8.16, 38.62], [8.19, 5.83, 37.7], [0.2, 8.06, 37.36], [6.56, 1.73, 36.18], [4.31, 1.09, 35.85], [6.64, 7.37, 34.92], [6.11, 2.17, 33.99], [0.99, 7.27, 33.65], [7.35, 0.94, 32.47], [5.1, 0.29, 32.14], [7.4, 6.6, 31.26], [6.8, 1.48, 30.32], [4.61, 0.87, 30.11], [7.85, 0.33, 28.29], [5.64, 8.24, 28.6], [8.48, 6.05, 27.35], [6.97, 0.65, 26.39], [4.78, 0.12, 26.47], [1.42, 0.8, 47.12], [2.18, 3.25, 46.95], [7.35, 4.0, 46.06], [0.99, 1.55, 45.14], [1.54, 3.74, 44.95], [2.15, 0.29, 43.5], [2.77, 2.63, 43.24], [7.94, 3.21, 42.33], [1.65, 0.88, 41.4], [2.29, 3.11, 41.07], [0.02, 5.39, 39.89], [3.52, 1.88, 39.55], [0.11, 2.42, 38.62], [2.44, 0.08, 37.7], [3.08, 2.32, 37.36], [0.81, 4.6, 36.18], [7.19, 3.96, 35.85], [0.9, 1.63, 34.92], [0.36, 5.04, 33.99], [3.87, 1.53, 33.65], [1.61, 3.81, 32.47], [7.98, 3.17, 32.14], [1.66, 0.92, 31.23], [1.08, 4.25, 30.29], [7.47, 3.69, 30.06], [2.11, 2.72, 28.73], [8.57, 2.51, 28.42], [2.06, 0.08, 27.45], [1.83, 3.28, 26.53], [8.34, 3.7, 26.26]], "relaxed_positions_A": [[8.61, 0.0, 6.64], [2.15, 2.15, 6.86], [4.31, 4.31, 8.77], [2.15, 4.31, 8.76], [4.3, 2.16, 8.76], [2.15, 2.15, 10.69], [4.31, 4.32, 10.93], [2.16, 2.16, 13.23], [4.31, 4.31, 13.47], [2.16, 2.16, 15.39], [4.31, 2.16, 15.39], [2.16, 4.31, 15.39], [0.0, 0.0, 17.3], [2.16, 2.16, 17.55], [8.6, 0.18, 19.83], [2.15, 2.16, 20.11], [8.59, 0.04, 21.92], [2.16, 0.15, 22.01], [8.45, 2.22, 22.14], [2.17, 2.09, 24.01], [4.24, 3.92, 24.22], [8.61, 4.31, 6.64], [2.15, 6.46, 6.86], [4.31, 0.0, 8.77], [2.15, 8.62, 8.76], [4.3, 6.47, 8.76], [2.15, 6.46, 10.69], [4.31, 0.01, 10.93], [2.16, 6.47, 13.23], [4.31, 8.62, 13.47], [2.16, 6.47, 15.39], [4.31, 6.47, 15.39], [2.16, 8.62, 15.39], [0.0, 4.31, 17.3], [2.16, 6.47, 17.55], [8.49, 4.25, 19.86], [2.24, 6.43, 20.11], [8.62, 4.35, 22.03], [2.14, 4.11, 21.95], [0.16, 6.48, 21.89], [1.87, 6.83, 24.05], [4.34, 0.18, 24.17], [4.3, 0.0, 6.64], [6.46, 2.15, 6.86], [8.62, 4.31, 8.77], [6.46, 4.31, 8.76], [8.61, 2.16, 8.76], [6.46, 2.15, 10.69], [8.62, 4.32, 10.93], [6.47, 2.16, 13.23], [8.62, 4.31, 13.47], [6.47, 2.16, 15.39], [8.62, 2.16, 15.39], [6.47, 4.31, 15.39], [4.31, 0.0, 17.3], [6.47, 2.16, 17.55], [4.27, 8.41, 19.84], [6.5, 2.24, 20.09], [4.31, 8.59, 21.98], [6.43, 8.46, 22.02], [4.44, 2.15, 21.85], [6.38, 2.02, 23.96], [0.14, 4.6, 24.22], [4.3, 4.31, 6.64], [6.46, 6.46, 6.86], [8.62, 0.0, 8.77], [6.46, 8.62, 8.76], [8.61, 6.47, 8.76], [6.46, 6.46, 10.69], [8.62, 0.01, 10.93], [6.47, 6.47, 13.23], [8.62, 8.62, 13.47], [6.47, 6.47, 15.39], [8.62, 6.47, 15.39], [6.47, 8.62, 15.39], [4.31, 4.31, 17.3], [6.47, 6.47, 17.55], [4.38, 4.48, 19.91], [6.44, 6.42, 20.11], [4.29, 4.33, 22.1], [6.46, 4.52, 22.24], [4.07, 6.46, 22.34], [6.63, 6.59, 24.18], [8.62, 8.58, 23.99], [4.27, 3.66, 47.11], [5.03, 6.12, 46.94], [1.58, 6.86, 46.06], [3.84, 4.42, 45.13], [4.39, 6.61, 44.94], [5.0, 3.16, 43.49], [5.62, 5.49, 43.23], [2.16, 6.08, 42.32], [4.5, 3.74, 41.4], [5.13, 5.98, 41.06], [2.87, 8.26, 39.88], [6.37, 4.74, 39.54], [2.96, 5.29, 38.62], [5.29, 2.95, 37.69], [5.92, 5.19, 37.35], [3.66, 7.47, 36.17], [1.42, 6.83, 35.84], [3.75, 4.5, 34.91], [3.21, 7.91, 33.98], [6.72, 4.39, 33.64], [4.45, 6.68, 32.46], [2.21, 6.04, 32.13], [4.56, 3.75, 31.25], [3.97, 7.18, 30.33], [1.79, 6.43, 29.83], [5.26, 6.04, 28.87], [3.16, 5.34, 28.47], [5.23, 3.12, 27.27], [5.06, 6.55, 26.45], [3.52, 4.85, 26.22], [7.14, 6.54, 47.11], [7.9, 0.37, 46.94], [4.45, 1.12, 46.06], [6.72, 7.3, 45.13], [7.27, 0.86, 44.94], [7.87, 6.04, 43.49], [8.5, 8.37, 43.23], [5.04, 0.33, 42.32], [7.37, 6.62, 41.4], [8.01, 0.23, 41.06], [5.75, 2.51, 39.88], [0.62, 7.62, 39.54], [5.83, 8.16, 38.62], [8.16, 5.83, 37.69], [0.18, 8.06, 37.35], [6.54, 1.72, 36.17], [4.29, 1.08, 35.84], [6.62, 7.37, 34.91], [6.08, 2.16, 33.98], [0.97, 7.27, 33.64], [7.33, 0.93, 32.46], [5.08, 0.29, 32.13], [7.37, 6.58, 31.21], [6.79, 1.46, 30.3], [4.61, 0.86, 30.1], [7.86, 0.29, 28.25], [5.62, 8.22, 28.54], [8.38, 5.96, 27.38], [6.99, 0.6, 26.34], [4.78, 0.1, 26.47], [1.39, 0.79, 47.11], [2.16, 3.25, 46.94], [7.32, 3.99, 46.06], [0.97, 1.55, 45.13], [1.52, 3.73, 44.94], [2.12, 0.29, 43.49], [2.75, 2.62, 43.23], [7.91, 3.2, 42.32], [1.63, 0.87, 41.4], [2.26, 3.1, 41.06], [-0.0, 5.39, 39.88], [3.5, 1.87, 39.54], [0.08, 2.41, 38.62], [2.42, 0.08, 37.69], [3.05, 2.31, 37.35], [0.79, 4.6, 36.17], [7.16, 3.95, 35.84], [0.87, 1.62, 34.91], [0.33, 5.04, 33.98], [3.84, 1.52, 33.64], [1.58, 3.8, 32.46], [7.95, 3.16, 32.13], [1.64, 0.9, 31.17], [1.09, 4.21, 30.25], [7.45, 3.66, 30.06], [2.1, 2.7, 28.74], [8.56, 2.48, 28.36], [2.06, 0.02, 27.39], [1.83, 3.26, 26.5], [8.36, 3.64, 26.25]], "largest_force_eV_per_A": 0.067}, "notes_on_the_results": {"warnings": ["The joined cell has rearranged, moving an atom of Bi in Bi₂O₂Se by 1.3 Å, and another search could end elsewhere.", "The comparison with measurements had no search of the whole zone, and took every spin–orbit shift from r²SCAN, so it doesn't test how the edges of Ba₂PbO₄ and Bi₂O₂Se are found here."]}, "run_times": ["structure search with the learned potential PET-MAD and D3 (174 atoms): 333 s on 16 vCPUs (Intel Xeon).", "r²SCAN+rVV10 potentials and edges of a bulk crystal in our DFT code, 2 runs (5 to 7 atoms): 5 to 9 s each on 16 vCPUs (AMD EPYC, Intel Xeon).", "HSE06 band edges of a bulk crystal in our DFT code, 2 runs (5 to 7 atoms): 6 to 12 s each on 16 vCPUs (AMD EPYC, Intel Xeon).", "r²SCAN+rVV10 relaxation of a slab in our DFT code, 3 runs (84 to 174 atoms): 99 to 670 s each on 16 vCPUs (AMD EPYC).", "r²SCAN+rVV10 single point of a slab in our DFT code (174 atoms): 443 s on 60 vCPUs (AMD EPYC).", "r²SCAN+rVV10 single point of a slab in our DFT code, 2 runs (84 to 90 atoms): 66 to 109 s each on 16 vCPUs (AMD EPYC).", "HSE06 band edges of Ba₂PbO₄, at listed points and over the zone, in our DFT code (7 atoms): 11 s on 16 vCPUs (Intel Xeon).", "HSE06 band edges of Ba₂PbO₄ over the zone, without and with spin–orbit coupling, each started from r²SCAN, in our DFT code (7 atoms): 84 s on 16 vCPUs (Intel Xeon).", "HSE06 band edges of Bi₂O₂Se, at listed points and over the zone, in our DFT code (5 atoms): 14 s on 16 vCPUs (AMD EPYC).", "HSE06 band edges of Bi₂O₂Se over the zone, without and with spin–orbit coupling, each started from r²SCAN, in our DFT code (5 atoms): 34 s on 16 vCPUs (Intel Xeon)."]}